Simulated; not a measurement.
{"title": "Ordered monolayers of R–NH₂ (R = 1H,1H,2H,2H-perfluorodecyl) on bare RuAl(110)", "method": "Plane-wave PAW DFT in VASP 6.6.1, at 0 K with no vibrations. rev-vdW-DF2 relaxed the structures, and r²SCAN+rVV10, optB88-vdW and BEEF-vdW are single points on those. The three vdW-DFs use VASP's recommended PAW datasets at 500 eV, and r²SCAN+rVV10 harder ones at 600 eV. The single points have real-space projectors, a dipole correction and on a metal a finer mesh of k-points than the relaxations. Smearing is Gaussian, of 0.15 eV on a metal and otherwise 0.03, and energies are extrapolated to none. At each density, rigid molecules with extended chains were packed from random starts, the learned potential PET-MAD-S with D3 relaxed and varied the best of those, and DFT relaxed the lowest few. The free molecule is the lowest of up to four conformers, with its chain extended.", "known_errors": "This kind of calculation missed our marks against measured monolayers, each of which was compared at its measured density, or else at the one with the lowest energy per molecule. For 33 layers the change of work function was off by 0.5 to 0.6 eV (69 to 87%, by the functional), mostly too negative, which is about as poor as guessing one value. Only 8 of those were measured from a clean face, and there rev-vdW-DF2 was off by 0.4 eV (56%). The tilts of 22 were off by 23° (109%), mostly too large. The thicknesses of 13 were off by 18%, and the densities of 18 by 19%, both mostly too small. The energies are unchecked. A second, harder search of 55 random layers found a packing over 0.1 eV lower for 3 of them, by up to 0.3 eV (16%). It moved their changes of work function, which depend strongly on the packing, by about 0.14 eV (12%) on average, and by up to 1.6 eV. Finer k-points moved 16 layers' energies by at most 0.02 eV (0.3% on average). The layer is a perfect crystal with at most three molecules in its cell, on a flat face. So small a cell can space the heads unevenly, which overstates a layer's crowding. A real layer has disordered chains, domains and pinholes, and may rebuild the face, as thiolates do on Cu, Ag and Au by binding adatoms. The search started from the stated form of the head, with acidic protons free to move, so another form may be lower. No barrier to forming the layer, or to its falling apart, was calculated. The energies leave out the entropy that a gas loses on binding, and any solvent, so they don't by themselves say which density forms. ", "face": {"name": "bare RuAl(110)", "made": "The slab was cut from the bulk crystal, with 4 atomic layers. The lowest 2 are held at the bulk's places. It keeps the lattice constants of r²SCAN+rVV10, and was relaxed again in each layer's own cell.", "caveat": "In r²SCAN+rVV10 this slab is slightly lower with weak magnetic moments, which may be an artefact of the functional."}, "molecule": {"formula": "C₁₀H₆F₁₇N", "smiles": "NCCC(F)(F)C(F)(F)C(F)(F)C(F)(F)C(F)(F)C(F)(F)C(F)(F)C(F)(F)F", "R": "1H,1H,2H,2H-perfluorodecyl"}, "equation": "R–NH₂ → RNH₂*", "notation": "* marks what is on the face, and a negative energy is downhill from the clean face and the gas. A tilt is from the face's normal, and the thickness runs from the clean face's highest atom to each molecule's highest, both other than H, and is averaged over the cell's molecules. The change of work function is that of the vacuum level over the face, against that under the slab.", "layers": [{"molecules_per_nm²": 3.19, "area_per_molecule_Å²": 31.3, "molecules_in_the_cell": 2, "k_points": "4×8", "energy_of_the_equation_per_molecule_eV": {"rev-vdW-DF2": -1.79, "r²SCAN+rVV10": -2.07, "optB88-vdW": -2.25, "BEEF-vdW": -1.52}, "energy_per_area_in_rev-vdW-DF2_eV_per_nm²": -5.7, "change_of_work_function_eV": {"rev-vdW-DF2": -1.08, "r²SCAN+rVV10": -1.14, "optB88-vdW": -1.07, "BEEF-vdW": -1.0}, "work_function_of_the_clean_slab_eV": {"rev-vdW-DF2": 4.97, "r²SCAN+rVV10": 4.82, "optB88-vdW": 4.92, "BEEF-vdW": 4.91}, "tilt_of_each_tail_degrees": [35, 35], "thickness_Å": 12.9, "gauche_bonds_within_the_cell's_tails": 2, "each_molecule's_bonds_to_the_face_Å": ["N–Ru 2.25", "N–Ru 2.23"], "packings_relaxed_with_the_potential": 80, "DFT's_other_packings_above_it_eV_per_molecule": [0.03, 0.15]}, {"molecules_per_nm²": 2.66, "area_per_molecule_Å²": 37.6, "molecules_in_the_cell": 1, "k_points": "6×8", "energy_of_the_equation_per_molecule_eV": {"rev-vdW-DF2": -1.77, "r²SCAN+rVV10": -2.01, "optB88-vdW": -2.21, "BEEF-vdW": -1.59}, "energy_per_area_in_rev-vdW-DF2_eV_per_nm²": -4.7, "change_of_work_function_eV": {"rev-vdW-DF2": -1.06, "r²SCAN+rVV10": -1.1, "optB88-vdW": -1.05, "BEEF-vdW": -0.99}, "work_function_of_the_clean_slab_eV": {"rev-vdW-DF2": 4.94, "r²SCAN+rVV10": 4.81, "optB88-vdW": 4.91, "BEEF-vdW": 4.91}, "tilt_of_each_tail_degrees": [50], "thickness_Å": 11.3, "gauche_bonds_within_the_cell's_tails": 0, "each_molecule's_bonds_to_the_face_Å": ["N–Ru 2.24"], "packings_relaxed_with_the_potential": 80, "DFT's_other_packings_above_it_eV_per_molecule": [0.0, 0.03]}, {"molecules_per_nm²": 2.28, "area_per_molecule_Å²": 43.9, "molecules_in_the_cell": 2, "k_points": "4×6", "energy_of_the_equation_per_molecule_eV": {"rev-vdW-DF2": -1.86, "r²SCAN+rVV10": -2.12, "optB88-vdW": -2.26, "BEEF-vdW": -1.6}, "energy_per_area_in_rev-vdW-DF2_eV_per_nm²": -4.2, "change_of_work_function_eV": {"rev-vdW-DF2": -0.96, "r²SCAN+rVV10": -1.0, "optB88-vdW": -0.94, "BEEF-vdW": -0.88}, "work_function_of_the_clean_slab_eV": {"rev-vdW-DF2": 4.94, "r²SCAN+rVV10": 4.82, "optB88-vdW": 4.93, "BEEF-vdW": 4.92}, "tilt_of_each_tail_degrees": [56, 55], "thickness_Å": 10.4, "gauche_bonds_within_the_cell's_tails": 0, "each_molecule's_bonds_to_the_face_Å": ["N–Ru 2.24", "N–Ru 2.25"], "packings_relaxed_with_the_potential": 80, "DFT's_other_packings_above_it_eV_per_molecule": [0.04, 0.17]}], "between_the_densities": {"molecules_per_nm²_with_the_lowest_energy_per_molecule": {"rev-vdW-DF2": 2.28, "r²SCAN+rVV10": 2.28, "optB88-vdW": 2.28, "BEEF-vdW": 2.28}, "one_density_is_within_0.05_eV_of_the_lowest_in_every_method": true, "energy_of_each_added_molecule_eV": {"from 2.28 to 2.66 per nm²": {"rev-vdW-DF2": -1.2, "r²SCAN+rVV10": -1.4, "optB88-vdW": -1.9, "BEEF-vdW": -1.5}, "from 2.66 to 3.19 per nm²": {"rev-vdW-DF2": -1.9, "r²SCAN+rVV10": -2.3, "optB88-vdW": -2.4, "BEEF-vdW": -1.1}}, "note": "An added molecule's energy is a small difference between two layers, which magnifies their errors several times."}, "structure_of_one_layer": {"molecules_per_nm²": 3.19, "cell_Å": [[-8.93, 8.42, 0.0], [-2.977, -4.21, 0.0], [0.0, 0.0, 42.0]], "atoms_Å": ["Ru -2.98 2.10 1.00 held", "Al -4.47 4.21 1.00 held", "Ru -5.95 4.21 3.10 held", "Al -7.44 2.10 3.10 held", "Ru -8.93 2.11 5.20", "Al -7.46 4.21 5.22", "Ru -8.89 4.22 7.46", "Al -7.44 6.34 7.29", "Ru -8.93 6.31 1.00 held", "Al -1.49 0.00 1.00 held", "Ru -2.98 0.00 3.10 held", "Al -4.47 -2.10 3.10 held", "Ru -2.98 2.10 5.20", "Al -4.44 -0.00 5.24", "Ru -5.99 0.00 7.29", "Al -4.47 2.09 7.32", "Ru -2.98 -2.10 1.00 held", "Al -4.47 0.00 1.00 held", "Ru -5.95 0.00 3.10 held", "Al -4.47 2.10 3.10 held", "Ru -5.95 2.10 5.20", "Al -4.47 4.21 5.19", "Ru -5.94 4.21 7.30", "Al -7.44 2.10 7.30", "Ru -8.93 2.10 1.00 held", "Al -10.42 4.21 1.00 held", "Ru 0.00 0.00 3.10 held", "Al -1.49 -2.10 3.10 held", "Ru -2.98 -2.12 5.21", "Al -1.52 -0.00 5.22", "Ru -2.97 0.00 7.48", "Al -4.49 -2.08 7.28", "Ru -5.95 2.10 1.00 held", "Al -7.44 4.21 1.00 held", "Ru -8.93 4.21 3.10 held", "Al -7.44 6.31 3.10 held", "Ru -8.93 6.32 5.20", "Al -10.39 4.21 5.24", "Ru -3.01 -4.20 7.29", "Al -1.49 -2.13 7.30", "N -3.24 -0.07 9.71", "C -2.50 0.75 10.69", "C -1.01 0.40 10.67", "C -0.23 1.02 11.81", "F -0.85 2.14 12.32", "F 1.02 1.47 11.35", "C 0.06 0.01 12.96", "F -1.14 -0.43 13.44", "F 0.72 -1.04 12.37", "C 0.94 0.50 14.16", "F 2.17 0.82 13.68", "F 0.37 1.61 14.71", "C 1.09 -0.58 15.31", "F -0.04 -0.55 16.07", "F 1.21 -1.82 14.75", "C 2.36 -0.36 16.22", "F 2.34 0.93 16.66", "F 3.47 -0.57 15.46", "C 2.44 -1.32 17.46", "F 2.43 -2.61 17.00", "F 1.34 -1.12 18.25", "C 3.71 -1.13 18.36", "F 4.83 -1.21 17.59", "F 3.65 0.11 18.94", "C 3.87 -2.18 19.51", "F 4.03 -3.43 19.01", "F 4.97 -1.85 20.22", "F 2.79 -2.17 20.33", "H -4.24 0.14 9.78", "H -3.13 -1.06 9.96", "H -2.91 0.60 11.70", "H -2.65 1.81 10.42", "H -0.87 -0.69 10.69", "H -0.57 0.74 9.70", "N -8.99 4.06 9.69", "C -8.10 4.76 10.63", "C -6.71 4.12 10.67", "C -5.93 4.63 11.85", "F -6.58 4.36 13.04", "F -5.78 6.01 11.78", "C -4.50 4.01 11.95", "F -4.63 2.65 11.81", "F -3.79 4.47 10.88", "C -3.65 4.32 13.25", "F -2.35 4.42 12.85", "F -4.05 5.53 13.75", "C -3.69 3.24 14.39", "F -4.98 3.02 14.77", "F -3.16 2.09 13.89", "C -2.87 3.64 15.67", "F -3.41 4.78 16.19", "F -1.57 3.88 15.31", "C -2.86 2.55 16.81", "F -2.53 1.34 16.28", "F -4.11 2.48 17.33", "C -1.83 2.84 17.96", "F -0.57 2.66 17.48", "F -1.97 4.14 18.37", "C -1.99 1.93 19.22", "F -1.92 0.63 18.88", "F -0.99 2.22 20.08", "F -3.17 2.16 19.84", "H -9.95 4.39 9.83", "H -9.00 3.06 9.93", "H -8.53 4.75 11.64", "H -8.03 5.81 10.30", "H -6.80 3.03 10.75", "H -6.14 4.34 9.73"]}, "run_times": ["rev-vdW-DF2 relaxation of a molecule in VASP, with the learned potential PET-MAD-S choosing the steps, 2 runs (34 atoms): 573 to 950 s each on 32 vCPUs (AMD EPYC, Intel Xeon).", "single points of a molecule in VASP, in rev-vdW-DF2, optB88-vdW, BEEF-vdW (34 atoms): 1,063 s on 32 vCPUs (AMD EPYC).", "single points of a molecule in VASP, in r²SCAN+rVV10 (34 atoms): 461 s on 32 vCPUs (AMD EPYC).", "search over packings with the learned potential PET-MAD-S and D3, 2 runs (108 to 124 atoms): 632 to 708 s each on 32 vCPUs (AMD EPYC).", "rev-vdW-DF2 relaxation in VASP, with the learned potential PET-MAD-S choosing the steps, 12 runs (56 to 124 atoms): 1,481 to 9,968 s each on 32 vCPUs (AMD EPYC, Intel Xeon).", "rev-vdW-DF2 relaxation in VASP, with the learned potential PET-MAD-S choosing the steps, 5 runs (24 to 40 atoms): 867 to 2,120 s each on 16 vCPUs (AMD EPYC, Intel Xeon).", "single points in VASP, in rev-vdW-DF2, optB88-vdW, BEEF-vdW, 7 runs (56 to 124 atoms): 2,028 to 10,063 s each on 32 vCPUs (AMD EPYC, Intel Xeon).", "single points in VASP, in rev-vdW-DF2, optB88-vdW, BEEF-vdW, 3 runs (24 to 40 atoms): 1,826 to 2,850 s each on 16 vCPUs (AMD EPYC, Intel Xeon).", "single points in VASP, in r²SCAN+rVV10, 6 runs (24 to 124 atoms): 2,411 to 20,238 s each on 32 vCPUs (AMD EPYC).", "single points in VASP, in rev-vdW-DF2, with spin, 3 runs (58 to 124 atoms): 841 to 2,623 s each on 32 vCPUs (Intel Xeon).", "search over packings with the learned potential PET-MAD-S and D3 (58 atoms): 436 s on 16 vCPUs (AMD EPYC)."]}